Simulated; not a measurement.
{"formula": "LiSiSe2", "space_group": "P-1", "property": "Bader charges", "method": {"name": "r²SCAN, with Bader's analysis of the density", "program": "our DFT code", "known_error": "In our tests on over 100 crystals, our DFT code's and VASP's mean charges of an element differed by 0.01 e in the median, and by about 0.3 e at most, in perchlorates, where our DFT code's match a calculation with all the electrons."}, "notes": ["Sites are numbered by element in the order of the structure's list, and are given only where an element's atoms differ by 0.05 e or more.", "A Bader charge is not an oxidation state: in a salt it's usually smaller, and in an alloy it also counts how the atoms share the space.", "Our own script averages the atoms' charges, and gives any maximum of the density on a bond between two like atoms of a non-metal or metalloid to those atoms.", "The remaining notes are on the crystal's structure and ground state.", "The gap in r²SCAN is typically 20 to 30% too narrow, by our tests."], "values": {"mean_charges_e": {"Li": 0.91, "Si": 1.63, "Se": -1.27}, "charges_of_unlike_sites_e": {"Se1": -1.38, "Se2": -1.18, "Se3": -1.37, "Se4": -1.36, "Se5": -1.16, "Se6": -1.16}, "mean_basin_volumes_Å3": {"Li": 4.1, "Si": 10.8, "Se": 37.9}}, "structure": {"cell": {"a": 6.81, "b": 8.583, "c": 10.509, "alpha": 73.78, "beta": 76.37, "gamma": 69.48}, "sites": [["Li", "1a", 0, 0, 0], ["Li", "1f", 0.5, 0, 0.5], ["Li", "2i", 0.0098, 0.3522, 0.6884], ["Li", "2i", 0.47, 0.3164, 0.175], ["Si", "2i", 0.037, 0.032, 0.2953], ["Si", "2i", 0.0492, 0.7457, 0.5984], ["Si", "2i", 0.0654, 0.6142, 0.9465], ["Se", "2i", 0.2248, 0.3251, 0.4199], ["Se", "2i", 0.2307, 0.1468, 0.0986], ["Se", "2i", 0.2383, 0.015, 0.7477], ["Se", "2i", 0.2554, 0.6595, 0.0692], ["Se", "2i", 0.2637, 0.5351, 0.7454], ["Se", "2i", 0.2815, 0.7928, 0.3996]], "relaxed_in": "r²SCAN", "starting_structure": "a guess, made by putting other elements into another crystal's structure, and relaxing or resizing it with learned potentials"}, "ground_state": {"method": "r²SCAN", "program": "our DFT code", "energy_above_hull_meV_per_atom": 0, "magnetic_order": "none"}, "run_times": {"this_property": ["Our DFT code, r²SCAN single point with Bader charges (24 atoms, 90 k-points): 13 s on 16 vCPUs (AMD EPYC)."]}}